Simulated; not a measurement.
{"reaction": "MoOCl3 + Zn(C2H5)2 → MoO(C2H5)Cl2 + Zn(C2H5)Cl", "what": "Exchange of ligands in the gas: Cl on Mo changes places with C2H5 on the Zn of Zn(C2H5)2.", "about": "One reaction of two uncharged molecules in the gas. The first is a precursor for atomic layer or chemical vapour deposition, a fragment of one or the product of its earlier exchanges, and the other a co-reactant, etchant, by-product or radical that it may meet. Such reactions run where doses overlap, and are only analogues of those on a surface. The reaction was listed by rule, so the same pair may react faster in another way, and its molecules may never have been made. Each is taken as a monomer, though some, such as BH3 and many of Al's, dimerise. Formulas show which atoms are joined, and no multiple bonds.", "method": {"program": "PySCF 2.15.1, in Gaussian basis sets with density fitting. Elements beyond Kr have scalar-relativistic core potentials, and lighter ones no relativity.", "search": "The learned potential OrbMol-v2 searched each molecule's shapes, conformers and spins. It sought the path from random guesses with the bonds half made, and by drawing the free molecules together, and followed each saddle down on both sides. Isomers of one complex are taken to interconvert freely.", "structures": "The lowest few forms of each molecule and the lowest path's saddles were relaxed in ωB97X-D3(BJ), in def2-TZVP with def2-SVP on C and H. So were that path's intermediates, and the reactants' complex and the deepest one where the potential binds them by over 34 kJ/mol, in one whole spin. That functional also gave the harmonic vibrations (by finite differences), the dipoles, the Mayer bond orders and the Hirshfeld charges, whose free atoms are spherical, spin-restricted Hartree–Fock ones.", "energies": "Single points on those structures in def2-TZVPD, with no counterpoise correction. ωB97M-V is the main method, and each molecule has the spin that is lowest in it. Open shells are unrestricted, and so is a singlet saddle, pair's complex or molecule with a partly filled d shell, where ωB97X-D3(BJ) finds that lower. Those states were tested for stability only in that functional, from which the others start. The d⁰ molecules of Cr, Ru and Os were tested too, unless a doubt says otherwise, but are taken as open shells only where all four functionals prefer that by 8 kJ/mol or more, since exact exchange favours it. Other singlet molecules are restricted and untested. r²SCAN has no exact exchange, and usually puts barriers too low. Spin–orbit coupling is left out, but for the levels of free O, OH and halogen atoms, which are from separate first-order PBE0 runs in our DFT code.", "CCSD(T)": "On restricted Hartree–Fock orbitals with a frozen core, in def2-TZVPP, plus MP2's change on going to def2-QZVPP. It isn't extrapolated to a complete basis. Transition metals' outer s and p shells, and the d shells of Ga to Br and In to I, are correlated in these valence bases with no counterpoise correction, which overbinds their saddles and complexes (by up to 26 kJ/mol, or 39%, in a few tests in MP2).", "thermal_terms": "Ideal gases at 1 bar, of rigid rotors with unscaled harmonic vibrations, each in one conformer. The entropy of modes under about 100 cm⁻¹ is damped by Grimme's formula. All the methods share these terms.", "rates": "Transition-state theory from the free reactants over each saddle, with Eckart's tunnelling. That is in series with their meeting, as hard spheres 5 Å across, and with the products' parting, by detailed balance with such a meeting (or for a single product, with its falling apart at kT/h). They're forward rates, in the limit of high pressure, with any complex in a steady state. An error of 10 kJ/mol changes one eightfold at 300 °C. The shared entropies' error can be tenfold too, and isn't in the spread."}, "known_errors": ["Against measurements on small molecules, ωB97M-V missed three of our five marks. Its reaction enthalpies are off by 7 kJ/mol on average (8%) in 27 cases with no transition metal, which passed, and by 20 (24%) in 14 with one, which missed. Its 16 rates of abstraction are off threefold on average, which passed. Its 12 other rates are off twentyfold, and their changes between like cases by 106%, which missed. The worst are its only two of transition metals: Ti(NMe2)4 with NH3 is ten million times too slow, for no known reason, and Fe(CO)4 with H2, which changes spin, 20,000 times too fast. Its 20 activation energies are off by 7 kJ/mol (42%), which missed. In that order CCSD(T), which lacks that Ti case, is off by 6%, 16%, elevenfold, eightfold and 21%. Four more cases have no calculated rate. Nearly all the rates are of silanes and germanes, and none is of Mo, W, Ru, Rh or Ir, nor of an exchange between centres, a silylation, an addition to an oxo or a transfer of O.", "In 47 random cases with a rate, most of them small, a separate search from other random starts gave one over ten times higher in 1 (2%), by 300,000 times, and over ten times lower in 2.", "DFT refines only the potential's lowest saddle for a stage, unless that fails. "], "molecules": {"MoOCl3": {"spin": "doublet", "reacting_bonds": ["Mo–Cl 2.24 Å, order 1.09"], "charges_e": ["Mo +0.76"], "dipole_D": 0.93, "symmetry_number": 1}, "Zn(C2H5)2": {"spin": "singlet", "reacting_bonds": ["Zn–C 1.96 Å, order 0.97"], "charges_e": ["Zn +0.48"], "dipole_D": 0.13, "symmetry_number": 2}, "MoO(C2H5)Cl2": {"spin": "doublet", "reacting_bonds": ["Mo–C 2.08 Å, order 1.09"], "charges_e": ["Mo +0.74"], "dipole_D": 1.42, "symmetry_number": 1}, "Zn(C2H5)Cl": {"spin": "singlet", "reacting_bonds": ["Zn–Cl 2.11 Å, order 1.02"], "charges_e": ["Zn +0.50"], "dipole_D": 2.61, "symmetry_number": 1}}, "reaction_enthalpy_at_298_K_kJ_mol": {"ωB97M-V": -88.0, "PW6B95-D3(BJ)": -84.2, "PBE0-D3(BJ)": -85.5, "r²SCAN-D4": -79.7, "CCSD(T)": -87.1, "range": "8.3 kJ/mol, 10% of their mean size", "signs": "agree"}, "of_which_zero_point_kJ_mol": 2.3, "reaction_entropy_at_298_K_J_mol_K": -9.6, "ωB97M-V_reaction_free_energy_at_1_bar_kJ_mol": {"100 °C": -84.8, "200 °C": -84.3, "300 °C": -84.0, "400 °C": -83.7}, "paths": [{"whole_spin": "doublet", "tries": 208, "path": "The lowest that one search found. A lower one may exist.", "another_search": "Those tries were in two searches, and the other's path is 0.1 powers of ten slower at 300 °C in ωB97M-V.", "stages": [{"saddle_between": "the reactants' complex and the products' complex, by descents in DFT", "imaginary_mode_cm-1": "73i", "enthalpy_over_the_free_reactants_at_298_K_kJ_mol": {"ωB97M-V": -18.3, "PW6B95-D3(BJ)": -21.9, "PBE0-D3(BJ)": -18.5, "r²SCAN-D4": -18.4, "range": "3.6 kJ/mol, 19% of their mean size", "signs": "agree"}, "of_which_zero_point_kJ_mol": 3.0, "entropy_at_298_K_J_mol_K": -193.9, "parting": ["Mo–Cl 2.25 Å, order 1.06", "Zn–C 1.97 Å, order 0.96"], "forming": ["Mo–C 3.72 Å, order 0.00", "Zn–Cl 3.14 Å, order 0.04"], "charge_on_the_first_reactants_atoms_e": 0.07, "spin_on_them": 1.0, "structure_Å": "Mo 0.00 0.00 0.00; Cl 0.84 -0.22 2.07; Cl 1.16 -1.52 -1.16; Cl -2.07 -0.82 -0.31; O 0.31 1.40 -0.80; Zn -2.36 2.20 -1.11; C -2.53 2.60 0.81; H -2.94 1.72 1.34; H -3.33 3.36 0.88; C -1.29 3.13 1.55; H -0.50 2.37 1.66; H -0.83 3.99 1.04; H -1.53 3.46 2.58; C -2.34 1.97 -3.05; H -1.92 2.89 -3.48; H -3.39 1.93 -3.40; C -1.57 0.75 -3.59; H -0.51 0.77 -3.30; H -1.60 0.71 -4.69; H -1.99 -0.20 -3.22"}], "lowest_complexes_found": [{"what": "the products' complex", "enthalpy_over_the_free_reactants_at_298_K_kJ_mol": {"ωB97M-V": -165.2, "PW6B95-D3(BJ)": -157.7, "PBE0-D3(BJ)": -160.3, "r²SCAN-D4": -151.6, "range": "13.6 kJ/mol, 9% of their mean size", "signs": "agree"}, "entropy_at_298_K_J_mol_K": -189.0, "parting": ["Mo–Cl 2.48 Å, order 0.58", "Zn–C 4.90 Å, order 0.00"], "forming": ["Mo–C 2.11 Å, order 1.04", "Zn–Cl 2.29 Å, order 0.54"], "other_bonds_between_the_two": ["Cl–Zn 2.35 Å, order 0.46"], "charge_on_the_first_reactants_atoms_e": -0.15, "spin_on_them": 0.96}, {"what": "an intermediate with both the old and the new bonds, off the path that was found", "enthalpy_over_the_free_reactants_at_298_K_kJ_mol": {"ωB97M-V": -68.1, "PW6B95-D3(BJ)": -71.8, "PBE0-D3(BJ)": -67.8, "r²SCAN-D4": -62.1, "range": "9.7 kJ/mol, 14% of their mean size", "signs": "agree"}, "entropy_at_298_K_J_mol_K": -189.2, "parting": ["Mo–Cl 2.35 Å, order 0.83", "Zn–C 2.24 Å, order 0.35"], "forming": ["Mo–C 2.28 Å, order 0.71", "Zn–Cl 2.53 Å, order 0.31"], "other_bonds_between_the_two": ["Cl–Zn 2.59 Å, order 0.29"], "charge_on_the_first_reactants_atoms_e": -0.16, "spin_on_them": 0.98}]}], "rates": {"°C": [100, 200, 300, 400], "log10_rate_constant_cm3_per_molecule_and_s": {"ωB97M-V": [-14.1, -14.6, -14.9, -15.1], "PW6B95-D3(BJ)": [-13.6, -14.2, -14.5, -14.8], "PBE0-D3(BJ)": [-14.1, -14.6, -14.9, -15.0], "r²SCAN-D4": [-14.1, -14.6, -14.9, -15.1], "range": [0.5, 0.4, 0.4, 0.3]}, "ωB97M-V_log10_chance_per_collision": [-4.5, -5.0, -5.4, -5.6], "ωB97M-V_limited_at_300_°C_by": "a saddle", "ωB97M-V_tunnelling_factor_at_the_highest_saddle": [1.0, 1.0, 1.0, 1.0]}, "doubts": ["Some of these results are doubtful; see the notes after them."], "notes_on_the_results": {"doubts": ["DFT didn't confirm the potential's lowest saddle for a stage of the doublet path, so the one given is from its next, which was up to 39 kJ/mol higher.", "Its highest saddle lies below the free reactants in electronic energy, where transition-state theory overstates the rate. No barrier was sought on the way into the complex before it."]}, "run_times": ["search over shapes, conformers and spins, with the learned potential OrbMol-v2, 4 runs (5 to 15 atoms): 16 to 30 s each on 4 vCPUs (AMD EPYC).", "ωB97X-D3(BJ) relaxations and vibrations, and single points in four functionals, in PySCF (5 atoms): 859 s on 16 vCPUs (AMD EPYC).", "ωB97X-D3(BJ) relaxations and vibrations, and single points in four functionals, in PySCF, 2 runs (11 to 15 atoms): 303 to 1,018 s each on 8 vCPUs (AMD EPYC).", "ωB97X-D3(BJ) relaxations and vibrations, and single points in four functionals, in PySCF (9 atoms): 205 s on 4 vCPUs (AMD EPYC).", "search for a reaction's path, with the learned potential OrbMol-v2, 2 runs (20 atoms): 894 to 1,053 s each on 16 vCPUs (AMD EPYC).", "ωB97X-D3(BJ) saddle search and vibrations, and single points in four functionals, in PySCF, 2 runs (20 atoms): 11,878 to 25,502 s each on 16 vCPUs (AMD EPYC).", "ωB97X-D3(BJ) relaxation of a complex, its vibrations, and single points in four functionals, in PySCF, 4 runs (20 atoms): 4,027 to 5,135 s each on 16 vCPUs (AMD EPYC, Intel Xeon).", "CCSD(T) in a triple-zeta basis, and MP2 in that and a quadruple-zeta one, in PySCF, 2 runs (5 to 15 atoms): 1,049 to 1,568 s each on 16 vCPUs (AMD EPYC).", "CCSD(T) in a triple-zeta basis, and MP2 in that and a quadruple-zeta one, in PySCF (11 atoms): 4,504 s on 32 vCPUs (AMD EPYC).", "CCSD(T) in a triple-zeta basis, and MP2 in that and a quadruple-zeta one, in PySCF (9 atoms): 350 s on 8 vCPUs (AMD EPYC)."]}